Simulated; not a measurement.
{"property": "nucleation of a metal on a surface: a small cluster, flat against heaped", "metal": "Mo", "atoms": 3, "substrate": "Cu(111)", "series": ["Mo clusters on Cu(111), by the number of atoms", "Clusters of 3 atoms on Cu(111), by the metal", "Clusters of 3 Mo atoms, by the substrate"], "slab": "The slab was cut from the bulk crystal, and its lowest 32 atoms are held. Its cell has 64 atoms.", "method": "Plane-wave PAW DFT, with a dipole correction, a 3×3 k-mesh and 0.15 eV of Gaussian smearing, from which the energies are extrapolated to none. r²SCAN+rVV10 (cutoff 450 eV) chose the structures. RPBE (420 eV) and PBEsol (420 eV) relaxed those again wherever they give a value, with no wider search. Each of these has its own lattice constant. In the DFT code each final energy had a search for lower electronic states with collinear spins, which doesn't try every magnetic order. There is no spin–orbit, zero-point or thermal term, and no vibrations were calculated. The free atom is in each method's lowest state, which needn't be the real atom's.", "search": "The learned potentials PET-MAD-S v1.6.0 and PET-OMat-S v1.0.0 (with D3) relaxed 200 random, grown and altered starts, and any that split or came within 4.3 Å of its periodic image was dropped. r²SCAN+rVV10 at 450 eV on a 2×2 k-mesh shifted off Γ began to relax 4 of their low structures, and went on with 3, of which 1 had the full settings. A potential also chose some of the relaxations' steps, but every structure here ends on DFT's own forces (at most 0.06 eV/Å, or 0.08 in the other relaxed methods).", "definitions": "A cluster is heaped if an atom sits on top of others, or stands over 1.2 Å above one and clearly further from the slab, so an upright one counts. Any other is called flat, and can be tilted, puckered or even three-dimensional. Either may be a saddle. One under which a bond of the slab has parted counts apart, as reacted. Reactions, alloying and defects weren't searched for. But for their difference, the energies are of the lower of flat and heaped, and a positive binding is a gain.", "known_errors": "This method missed our own marks against measurements. In r²SCAN+rVV10, dimers' binding on metals had a median error of 47% (0.09 eV; always guessing the measured median gives 34%), too strong in 6 of 14, with the right sign in 10 of 11 changes over 0.1 eV. Lone atoms' binding, nearly all on metals, had a median error of 26% (0.53 eV; always guessing the measured median gives 15%), too strong in 21 of 26, with the right sign in 48 of 62 changes over 0.1 eV. Whether the flat cluster of six is the lower gave the observed wetting in 50 of 59 pairs, and wrongly said 'wets' in 9 and 'does not wet' in 0, while guessing that metals alone are wetted gets 50. No nitride, silica or passivated face was among these. A search of twice the effort from another seed, on 25 random pairs of this sort, ended over 0.1 eV lower for 8 of 129 structures and as much higher for 1 (by at most 1.2 eV, or 11% of that one's binding against free atoms). It found 6 forms that the first hadn't, and missed 3. With a denser mesh (and a metal one layer thicker) or a wider sheet, the binding per atom of 12 clusters of four against free atoms moved by at most 0.09 eV (2%). Heaped less flat moved by at most 0.11 eV (10% of its mean size), but for one case whose new search missed the lowest heap, by 2.0 eV.", "energies_eV": {"binding per atom, against lone adatoms": {"r²SCAN+rVV10": 1.28, "RPBE": 1.6, "PBEsol": 2.06}, "binding of the last atom, against a lone adatom": {"r²SCAN+rVV10": 1.8, "RPBE": 2.13, "PBEsol": 2.75}, "energy per atom over the bulk metal": {"r²SCAN+rVV10": 2.17, "RPBE": 2.01, "PBEsol": 2.19}, "binding per atom, against free atoms": {"r²SCAN+rVV10": 3.81, "RPBE": 3.64, "PBEsol": 4.93}}, "agreement_on_the_sign": {"binding per atom, against lone adatoms": "all 3 methods agree"}, "forms_not_found": {"heaped": "The potentials' search gave no heaped structure, so DFT tried none."}, "structures_in_r²SCAN+rVV10": {"surface_cell_ang": [[10.07, 0.0], [5.04, 8.72]], "flat": {"shape": "planar", "raised_atoms": 0, "distances_between_neighbours_ang": [2.28, 2.28, 2.28], "each_atom's_nearest_in_the_slab_ang": ["Cu 2.52, Cu 2.59, Cu 2.87, Cu 2.88", "Cu 2.52, Cu 2.59, Cu 2.87, Cu 2.88", "Cu 2.52, Cu 2.60, Cu 2.87, Cu 2.88"], "heights_over_the_clean_slab's_highest_atom_but_H_ang": [2.08, 2.08, 2.08], "largest_move_of_a_slab_atom_but_H_ang": 0.17, "bader_charge_e": 0.82, "atoms'_Hirshfeld_moments_muB": [0.0, 0.0, 0.0], "moment_of_the_cell_muB": 0.0, "work_function_eV": 3.68, "binding_within_the_cluster_lifted_off_and_frozen_eV": 3.77, "binding_of_that_frozen_cluster_to_the_slab_eV": 7.67, "distance_to_its_periodic_image_ang": 8.2, "atoms_from_its_middle_ang": ["Mo 1.32 0.00 0.00", "Mo -0.65 1.14 0.00", "Mo -0.66 -1.14 0.00"], "nearest_slab_atoms_ang": ["Cu -1.31 -2.26 -2.16", "Cu 2.61 0.00 -2.16", "Cu -1.31 2.27 -2.16", "Cu 0.00 0.00 -2.24", "Cu 1.24 -2.14 -1.92", "Cu 1.23 2.15 -1.91", "Cu -2.47 0.00 -1.92"]}}, "lone_adatom": {"binding_against_the_free_atom_eV": {"r²SCAN+rVV10": 2.54, "RPBE": 2.03, "PBEsol": 2.87}, "in_r²SCAN+rVV10": {"each_atom's_nearest_in_the_slab_ang": ["Cu 2.58, Cu 2.58, Cu 2.61"], "heights_over_the_clean_slab's_highest_atom_but_H_ang": [2.09], "largest_move_of_a_slab_atom_but_H_ang": 0.06, "bader_charge_e": 0.4, "atoms'_Hirshfeld_moments_muB": [4.3], "moment_of_the_cell_muB": 5.0, "work_function_eV": 4.07}}, "free_atom's_unpaired_electrons": {"r²SCAN+rVV10": 6.0, "RPBE": 6.0, "PBEsol": 6.0}, "bulk_metal_cohesive_energy_eV": {"r²SCAN+rVV10": 5.99, "RPBE": 5.65, "PBEsol": 7.12}, "clean_slab_in_r²SCAN+rVV10": {"work_function_eV": 4.93}, "other_runs": "Those of the lone adatom, the clean slab and the other references are in this pair's record of two atoms, and each smaller cluster's in its own.", "run_times": ["search for a cluster's structures on the learned potential PET-MAD-S v1.6.0 (67 atoms): 236 s on 8 vCPUs (Intel Xeon).", "search for a cluster's structures on the learned potential PET-OMat-S v1.0.0 (67 atoms): 198 s on 8 vCPUs (AMD EPYC).", "r²SCAN+rVV10 points of a first look at a cluster (first steps chosen on PET-MAD-S v1.6.0, corrected to them), in the DFT code, 3 runs (67 atoms): 151 to 156 s each on 8 vCPUs (AMD EPYC).", "r²SCAN+rVV10 points of a first look at a cluster (first steps chosen on PET-OMat-S v1.0.0, corrected to them), in the DFT code (67 atoms): 192 s on 8 vCPUs (AMD EPYC).", "r²SCAN+rVV10 points that relax a cluster (first steps chosen on PET-OMat-S v1.0.0, corrected to them), in the DFT code (67 atoms): 57 s on 8 vCPUs (AMD EPYC).", "r²SCAN+rVV10 points that relax a cluster, with the search for lower states (first steps chosen on PET-MAD-S v1.6.0, corrected to them), in the DFT code (67 atoms): 540 s on 16 vCPUs (AMD EPYC).", "RPBE points that relax a cluster, with the search for lower states (first steps chosen on PET-MAD-S v1.6.0, corrected to them), in the DFT code (67 atoms): 311 s on 16 vCPUs (AMD EPYC).", "PBEsol points that relax a cluster, with the search for lower states (first steps chosen on PET-MAD-S v1.6.0, corrected to them), in the DFT code (67 atoms): 262 s on 16 vCPUs (AMD EPYC).", "r²SCAN+rVV10 single points of a cluster lifted off its slab, with the search for lower states, in the DFT code (3 atoms): 245 s on 8 vCPUs (AMD EPYC)."]}